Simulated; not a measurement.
{"series": "Selective deposition: Hf(NMe₂)₄ [tetrakis(dimethylamido)hafnium] on a layer of SiMe₂Cl₂ [dichlorodimethylsilane] on each surface", "what_changes": "the surface", "about": "These values are gathered from the members' own records, and the series may have further members that aren't given here. A pair of members is compared in the methods that have both. The methods disagree on it if two put it in opposite orders, each by more than any stated margin, and it's otherwise too close to tell if one is within that margin. Signs are counted likewise. A percentage is null where the mean size is within the margin. Agreement between methods doesn't show that they're right.", "quantities": [{"quantity": "the whole precursor's adsorption energy on the full layer, in eV", "methods_and_checks": ["Plane-wave PAW DFT on slabs in the DFT code. Learned potentials proposed the structures, r²SCAN+rVV10 converged them, and any other method is a single point on those. Energies have no zero-point terms. Each member has the fastest of its searched reactions, by transition-state theory at 250 °C and 10 Pa, so the sort can change along the series. A product can fall back until its by-product leaves, or until a further step uses it up, which is assumed to take a second. An H atom that splits off an arriving molecule on a metal is assumed not to return. The layer is one packing in a small periodic cell, on an ideal slab, and a missing molecule repeats in every cell. A real layer has a range of gaps, and boundaries and dirt, and can spread aside to make room. A co-reactant can also change it, as by hydrolysing a silane's remaining ligands. So these numbers don't say whether a real film grows. No barrier in a layer has been checked against a measurement. Forty cases on layers were searched again, from another seed and with twice the effort. In r²SCAN+rVV10, 76 bound states moved by 0.06 eV on average (5% of the binding), and three were lower by 0.2 to 0.9 eV. 126 reactions' tops moved by 0.15 eV (13% of their mean distance from the gas's level): 12 were lower by 0.2 to 1.3 eV, and 14 higher by 0.2 to 1.0. So the fastest rate at 250 °C moved over a hundredfold on 17 of 75 faces. Both searches share their potentials and their rules for sites, and can miss the same path. These are calculated steps on ideal slabs, and no forecast of whether or where a film grows, even where the methods agree. A rule that we built on such steps called 22 of 50 published cases of selective deposition rightly (44%), where always saying “no selectivity” gets 25."], "members": [{"member": "amorphous HfO₂ with 6.7 OH per nm²", "r²SCAN+rVV10": -0.74, "rev-vdW-DF2": -0.57, "optB88-vdW": -0.99, "HSE06-D3(BJ)": -0.78, "ωB97M-V": -0.93}, {"member": "amorphous SiO₂ with 4.1 OH per nm²", "r²SCAN+rVV10": -0.67, "rev-vdW-DF2": -0.61, "optB88-vdW": -0.93, "HSE06-D3(BJ)": -0.75, "ωB97M-V": -0.76}, {"member": "amorphous Si₃N₄ with 4.3 NH₂ and 4.3 NH per nm²", "r²SCAN+rVV10": -0.77, "rev-vdW-DF2": -0.68, "optB88-vdW": -1.02, "HSE06-D3(BJ)": -0.82, "ωB97M-V": -0.88}, {"member": "bare Ru(0001)", "note": "No sound bound state of the whole precursor was found."}, {"member": "bare W(110)", "r²SCAN+rVV10": -0.86, "rev-vdW-DF2": -0.64, "optB88-vdW": -0.92}], "agreement": {"margin": 0.1, "all methods": {"on_each_member's_sign": {"agree": 4, "disagree": 0}, "on_each_pair's_order": {"agree": 0, "disagree": 0, "too_close_to_tell": 6}}, "rev-vdW-DF2 against r²SCAN+rVV10": {"on_each_member's_sign": {"agree": 4, "disagree": 0}, "on_each_pair's_order": {"agree": 0, "disagree": 0, "too_close_to_tell": 6}, "mean_difference": 0.135, "mean_absolute_difference_as_percent_of_the_mean_size": 17.8, "mean_absolute_difference_in_changes_between_members_as_percent_of_their_mean_size": null}, "optB88-vdW against r²SCAN+rVV10": {"on_each_member's_sign": {"agree": 4, "disagree": 0}, "on_each_pair's_order": {"agree": 0, "disagree": 0, "too_close_to_tell": 6}, "mean_difference": -0.205, "mean_absolute_difference_as_percent_of_the_mean_size": 27.0, "mean_absolute_difference_in_changes_between_members_as_percent_of_their_mean_size": null}, "HSE06-D3(BJ) against r²SCAN+rVV10": {"on_each_member's_sign": {"agree": 3, "disagree": 0}, "on_each_pair's_order": {"agree": 0, "disagree": 0, "too_close_to_tell": 3}, "mean_difference": -0.0567, "mean_absolute_difference_as_percent_of_the_mean_size": 7.8, "mean_absolute_difference_in_changes_between_members_as_percent_of_their_mean_size": null}, "ωB97M-V against r²SCAN+rVV10": {"on_each_member's_sign": {"agree": 3, "disagree": 0}, "on_each_pair's_order": {"agree": 0, "disagree": 0, "too_close_to_tell": 3}, "mean_difference": -0.13, "mean_absolute_difference_as_percent_of_the_mean_size": 17.9, "mean_absolute_difference_in_changes_between_members_as_percent_of_their_mean_size": null}}}, {"quantity": "the energy of the fastest reaction's top on the full layer, from the reactants, in eV", "methods_and_checks": ["Plane-wave PAW DFT on slabs in the DFT code. Learned potentials proposed the structures, r²SCAN+rVV10 converged them, and any other method is a single point on those. Energies have no zero-point terms. Each member has the fastest of its searched reactions, by transition-state theory at 250 °C and 10 Pa, so the sort can change along the series. A product can fall back until its by-product leaves, or until a further step uses it up, which is assumed to take a second. An H atom that splits off an arriving molecule on a metal is assumed not to return. The layer is one packing in a small periodic cell, on an ideal slab, and a missing molecule repeats in every cell. A real layer has a range of gaps, and boundaries and dirt, and can spread aside to make room. A co-reactant can also change it, as by hydrolysing a silane's remaining ligands. So these numbers don't say whether a real film grows. No barrier in a layer has been checked against a measurement. Forty cases on layers were searched again, from another seed and with twice the effort. In r²SCAN+rVV10, 76 bound states moved by 0.06 eV on average (5% of the binding), and three were lower by 0.2 to 0.9 eV. 126 reactions' tops moved by 0.15 eV (13% of their mean distance from the gas's level): 12 were lower by 0.2 to 1.3 eV, and 14 higher by 0.2 to 1.0. So the fastest rate at 250 °C moved over a hundredfold on 17 of 75 faces. Both searches share their potentials and their rules for sites, and can miss the same path. These are calculated steps on ideal slabs, and no forecast of whether or where a film grows, even where the methods agree. A rule that we built on such steps called 22 of 50 published cases of selective deposition rightly (44%), where always saying “no selectivity” gets 25."], "members": [{"member": "amorphous HfO₂ with 6.7 OH per nm²", "note": "Hf(NMe₂)₄ → HfC₈H₂₄N₄(H)*, with what it took from the face in brackets.", "r²SCAN+rVV10": 0.07, "rev-vdW-DF2": 0.28, "optB88-vdW": -0.15, "HSE06-D3(BJ)": 0.06, "ωB97M-V": 0.03}, {"member": "amorphous SiO₂ with 4.1 OH per nm²", "note": "O–H* + Hf(NMe₂)₄ → O–Hf(NMe₂)₃* + HNMe₂. Its top is a constrained structure, and no saddle.", "r²SCAN+rVV10": -0.55, "rev-vdW-DF2": -0.31, "optB88-vdW": -0.77, "HSE06-D3(BJ)": -0.47, "ωB97M-V": -0.68}, {"member": "amorphous Si₃N₄ with 4.3 NH₂ and 4.3 NH per nm²", "note": "N–H* + Hf(NMe₂)₄ → N–Hf(NMe₂)₃* + HNMe₂.", "r²SCAN+rVV10": 1.01, "rev-vdW-DF2": 1.25, "optB88-vdW": 0.86, "HSE06-D3(BJ)": 1.1, "ωB97M-V": 0.79}, {"member": "bare W(110)", "note": "Hf(NMe₂)₄ → C₈H₂₃HfN₄* + H*, by C–H scission. Somewhere on its path inhibitors have moved across the face, with no barrier calculated for that.", "r²SCAN+rVV10": -0.33, "rev-vdW-DF2": -0.1, "optB88-vdW": -0.34}], "agreement": {"margin": 0.1, "all methods": {"on_each_member's_sign": {"agree": 2, "disagree": 1, "too_close_to_tell": 1}, "on_each_pair's_order": {"agree": 6, "disagree": 0}}, "rev-vdW-DF2 against r²SCAN+rVV10": {"on_each_member's_sign": {"agree": 2, "disagree": 0, "too_close_to_tell": 2}, "on_each_pair's_order": {"agree": 6, "disagree": 0}, "mean_difference": 0.23, "mean_absolute_difference_as_percent_of_the_mean_size": 46.9, "mean_absolute_difference_in_changes_between_members_as_percent_of_their_mean_size": 2.0}, "optB88-vdW against r²SCAN+rVV10": {"on_each_member's_sign": {"agree": 3, "disagree": 0, "too_close_to_tell": 1}, "on_each_pair's_order": {"agree": 6, "disagree": 0}, "mean_difference": -0.15, "mean_absolute_difference_as_percent_of_the_mean_size": 30.6, "mean_absolute_difference_in_changes_between_members_as_percent_of_their_mean_size": 13.8}, "HSE06-D3(BJ) against r²SCAN+rVV10": {"on_each_member's_sign": {"agree": 2, "disagree": 0, "too_close_to_tell": 1}, "on_each_pair's_order": {"agree": 3, "disagree": 0}, "mean_difference": 0.0533, "mean_absolute_difference_as_percent_of_the_mean_size": 11.0, "mean_absolute_difference_in_changes_between_members_as_percent_of_their_mean_size": 6.4}, "ωB97M-V against r²SCAN+rVV10": {"on_each_member's_sign": {"agree": 2, "disagree": 0, "too_close_to_tell": 1}, "on_each_pair's_order": {"agree": 3, "disagree": 0}, "mean_difference": -0.13, "mean_absolute_difference_as_percent_of_the_mean_size": 23.9, "mean_absolute_difference_in_changes_between_members_as_percent_of_their_mean_size": 11.5}}}, {"quantity": "the whole precursor's adsorption energy on the layer with one molecule missing, in eV", "methods_and_checks": ["Plane-wave PAW DFT on slabs in the DFT code. Learned potentials proposed the structures, r²SCAN+rVV10 converged them, and any other method is a single point on those. Energies have no zero-point terms. Each member has the fastest of its searched reactions, by transition-state theory at 250 °C and 10 Pa, so the sort can change along the series. A product can fall back until its by-product leaves, or until a further step uses it up, which is assumed to take a second. An H atom that splits off an arriving molecule on a metal is assumed not to return. The layer is one packing in a small periodic cell, on an ideal slab, and a missing molecule repeats in every cell. A real layer has a range of gaps, and boundaries and dirt, and can spread aside to make room. A co-reactant can also change it, as by hydrolysing a silane's remaining ligands. So these numbers don't say whether a real film grows. No barrier in a layer has been checked against a measurement. Forty cases on layers were searched again, from another seed and with twice the effort. In r²SCAN+rVV10, 76 bound states moved by 0.06 eV on average (5% of the binding), and three were lower by 0.2 to 0.9 eV. 126 reactions' tops moved by 0.15 eV (13% of their mean distance from the gas's level): 12 were lower by 0.2 to 1.3 eV, and 14 higher by 0.2 to 1.0. So the fastest rate at 250 °C moved over a hundredfold on 17 of 75 faces. Both searches share their potentials and their rules for sites, and can miss the same path. These are calculated steps on ideal slabs, and no forecast of whether or where a film grows, even where the methods agree. A rule that we built on such steps called 22 of 50 published cases of selective deposition rightly (44%), where always saying “no selectivity” gets 25."], "members": [{"member": "amorphous HfO₂ with 6.7 OH per nm²", "r²SCAN+rVV10": -0.76, "rev-vdW-DF2": -0.61, "optB88-vdW": -0.99, "HSE06-D3(BJ)": -0.87, "ωB97M-V": -0.88}, {"member": "amorphous SiO₂ with 4.1 OH per nm²", "r²SCAN+rVV10": -0.81, "rev-vdW-DF2": -0.71, "optB88-vdW": -1.09, "HSE06-D3(BJ)": -0.91, "ωB97M-V": -0.91}, {"member": "amorphous Si₃N₄ with 4.3 NH₂ and 4.3 NH per nm²", "r²SCAN+rVV10": -0.89, "rev-vdW-DF2": -0.77, "optB88-vdW": -1.13, "HSE06-D3(BJ)": -0.97, "ωB97M-V": -1.02}, {"member": "bare Ru(0001)", "note": "No sound bound state of the whole precursor was found."}, {"member": "bare W(110)", "r²SCAN+rVV10": -1.1, "rev-vdW-DF2": -0.86, "optB88-vdW": -1.12}], "agreement": {"margin": 0.1, "all methods": {"on_each_member's_sign": {"agree": 4, "disagree": 0}, "on_each_pair's_order": {"agree": 1, "disagree": 0, "too_close_to_tell": 5}}, "rev-vdW-DF2 against r²SCAN+rVV10": {"on_each_member's_sign": {"agree": 4, "disagree": 0}, "on_each_pair's_order": {"agree": 3, "disagree": 0, "too_close_to_tell": 3}, "mean_difference": 0.153, "mean_absolute_difference_as_percent_of_the_mean_size": 17.1, "mean_absolute_difference_in_changes_between_members_as_percent_of_their_mean_size": 40.9}, "optB88-vdW against r²SCAN+rVV10": {"on_each_member's_sign": {"agree": 4, "disagree": 0}, "on_each_pair's_order": {"agree": 2, "disagree": 0, "too_close_to_tell": 4}, "mean_difference": -0.192, "mean_absolute_difference_as_percent_of_the_mean_size": 21.6, "mean_absolute_difference_in_changes_between_members_as_percent_of_their_mean_size": 71.8}, "HSE06-D3(BJ) against r²SCAN+rVV10": {"on_each_member's_sign": {"agree": 3, "disagree": 0}, "on_each_pair's_order": {"agree": 0, "disagree": 0, "too_close_to_tell": 3}, "mean_difference": -0.0967, "mean_absolute_difference_as_percent_of_the_mean_size": 11.8, "mean_absolute_difference_in_changes_between_members_as_percent_of_their_mean_size": null}, "ωB97M-V against r²SCAN+rVV10": {"on_each_member's_sign": {"agree": 3, "disagree": 0}, "on_each_pair's_order": {"agree": 1, "disagree": 0, "too_close_to_tell": 2}, "mean_difference": -0.117, "mean_absolute_difference_as_percent_of_the_mean_size": 14.2, "mean_absolute_difference_in_changes_between_members_as_percent_of_their_mean_size": null}}}, {"quantity": "the energy of the fastest reaction's top on the layer with one molecule missing, from the reactants, in eV", "methods_and_checks": ["Plane-wave PAW DFT on slabs in the DFT code. Learned potentials proposed the structures, r²SCAN+rVV10 converged them, and any other method is a single point on those. Energies have no zero-point terms. Each member has the fastest of its searched reactions, by transition-state theory at 250 °C and 10 Pa, so the sort can change along the series. A product can fall back until its by-product leaves, or until a further step uses it up, which is assumed to take a second. An H atom that splits off an arriving molecule on a metal is assumed not to return. The layer is one packing in a small periodic cell, on an ideal slab, and a missing molecule repeats in every cell. A real layer has a range of gaps, and boundaries and dirt, and can spread aside to make room. A co-reactant can also change it, as by hydrolysing a silane's remaining ligands. So these numbers don't say whether a real film grows. No barrier in a layer has been checked against a measurement. Forty cases on layers were searched again, from another seed and with twice the effort. In r²SCAN+rVV10, 76 bound states moved by 0.06 eV on average (5% of the binding), and three were lower by 0.2 to 0.9 eV. 126 reactions' tops moved by 0.15 eV (13% of their mean distance from the gas's level): 12 were lower by 0.2 to 1.3 eV, and 14 higher by 0.2 to 1.0. So the fastest rate at 250 °C moved over a hundredfold on 17 of 75 faces. Both searches share their potentials and their rules for sites, and can miss the same path. These are calculated steps on ideal slabs, and no forecast of whether or where a film grows, even where the methods agree. A rule that we built on such steps called 22 of 50 published cases of selective deposition rightly (44%), where always saying “no selectivity” gets 25."], "members": [{"member": "amorphous HfO₂ with 6.7 OH per nm²", "note": "O–H* + Hf(NMe₂)₄ → O–Hf(NMe₂)₃* + HNMe₂.", "r²SCAN+rVV10": -0.38, "rev-vdW-DF2": -0.06, "optB88-vdW": -0.46, "HSE06-D3(BJ)": -0.33, "ωB97M-V": -0.54}, {"member": "amorphous SiO₂ with 4.1 OH per nm²", "note": "O–H* + Hf(NMe₂)₄ → O–Hf(NMe₂)₃* + HNMe₂. Its top is a constrained structure, and no saddle.", "r²SCAN+rVV10": -0.75, "rev-vdW-DF2": -0.51, "optB88-vdW": -0.99, "HSE06-D3(BJ)": -0.67, "ωB97M-V": -0.82}, {"member": "amorphous Si₃N₄ with 4.3 NH₂ and 4.3 NH per nm²", "note": "N–H* + Hf(NMe₂)₄ → N–Hf(NMe₂)₃* + HNMe₂.", "r²SCAN+rVV10": 0.03, "rev-vdW-DF2": 0.31, "optB88-vdW": -0.07, "HSE06-D3(BJ)": 0.1, "ωB97M-V": -0.07}, {"member": "bare W(110)", "note": "Hf(NMe₂)₄ → C₈H₂₃HfN₄* + H*, by C–H scission.", "r²SCAN+rVV10": -0.73, "rev-vdW-DF2": -0.48, "optB88-vdW": -0.72}], "agreement": {"margin": 0.1, "all methods": {"on_each_member's_sign": {"agree": 2, "disagree": 0, "too_close_to_tell": 2}, "on_each_pair's_order": {"agree": 5, "disagree": 0, "too_close_to_tell": 1}}, "rev-vdW-DF2 against r²SCAN+rVV10": {"on_each_member's_sign": {"agree": 2, "disagree": 0, "too_close_to_tell": 2}, "on_each_pair's_order": {"agree": 5, "disagree": 0, "too_close_to_tell": 1}, "mean_difference": 0.273, "mean_absolute_difference_as_percent_of_the_mean_size": 57.7, "mean_absolute_difference_in_changes_between_members_as_percent_of_their_mean_size": 10.0}, "optB88-vdW against r²SCAN+rVV10": {"on_each_member's_sign": {"agree": 3, "disagree": 0, "too_close_to_tell": 1}, "on_each_pair's_order": {"agree": 5, "disagree": 0, "too_close_to_tell": 1}, "mean_difference": -0.103, "mean_absolute_difference_as_percent_of_the_mean_size": 22.8, "mean_absolute_difference_in_changes_between_members_as_percent_of_their_mean_size": 28.6}, "HSE06-D3(BJ) against r²SCAN+rVV10": {"on_each_member's_sign": {"agree": 2, "disagree": 0, "too_close_to_tell": 1}, "on_each_pair's_order": {"agree": 3, "disagree": 0}, "mean_difference": 0.0667, "mean_absolute_difference_as_percent_of_the_mean_size": 17.2, "mean_absolute_difference_in_changes_between_members_as_percent_of_their_mean_size": 3.8}, "ωB97M-V against r²SCAN+rVV10": {"on_each_member's_sign": {"agree": 2, "disagree": 0, "too_close_to_tell": 1}, "on_each_pair's_order": {"agree": 3, "disagree": 0}, "mean_difference": -0.11, "mean_absolute_difference_as_percent_of_the_mean_size": 28.4, "mean_absolute_difference_in_changes_between_members_as_percent_of_their_mean_size": 11.5}}}]}